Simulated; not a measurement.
{"formula": "Y3Hf3Rh9Si2", "space_group": "P-62m", "property": "plasma frequency and Fermi velocity", "method": {"name": "r²SCAN", "program": "The DFT code and BoltzTraP2 26.3.1", "known_error": "In our tests on 28 metals, its plasma frequencies missed the measured ones by 13% in the median and were mostly too high, most of all in the magnets Fe and FeSn, at 1.7 and 2.6 times the measured."}, "notes": ["BoltzTraP2 interpolated the bands from 80 irreducible k-points. The sums over the Fermi surface are at 300 K, without spin–orbit coupling. The plasma frequency is Drude's, unscreened. All electrons are taken to have one mean free path λ, which isn't calculated. Correlations that make electrons heavier are left out."], "values": {"plasma_frequency_eV": 3.09, "rms_fermi_velocity_1e5_m_per_s": 5.13, "resistivity_times_mean_free_path_1e-16_ohm_m2": 27.3, "lowest_plasma_frequency_eV": 1.53, "highest_plasma_frequency_eV": 4.91, "resistivity_times_mean_free_path_along_best_axis_1e-16_ohm_m2": 11.5, "resistivity_times_mean_free_path_along_worst_axis_1e-16_ohm_m2": 87.8}, "structure": {"cell": {"a": 9.847, "c": 3.462}, "sites": [["Y", "3f", 0.4096, 0, 0], ["Hf", "3f", 0.7688, 0, 0], ["Rh", "3g", 0.1632, 0, 0.5], ["Rh", "6k", 0.186, 0.705, 0.5], ["Si", "2c", "1/3", "2/3", 0]], "relaxed_in": "r²SCAN", "starting_structure": "a guess, made by putting other elements into another crystal's structure, and relaxing or resizing it with learned potentials"}, "ground_state": {"method": "r²SCAN", "program": "dft", "energy_above_hull_meV_per_atom": 0, "magnetic_order": "none"}, "notes_on_the_results": {"notes": ["The plasma frequency is 1.53 eV in the ab plane and 4.91 along c, with a root mean square of 3.09. On their own k-mesh, these sums have 0.24 states per eV and atom at the Fermi level.", "The resistivity times λ is 87.8 × 10⁻¹⁶ Ω m² in the ab plane and 11.5 along c, with a harmonic mean of 27.3."]}, "run_times": {"this_property": ["r²SCAN single point with band energies, 3 runs (17 atoms, 176 k-points): from 17 s (bands at 35 k-points) to 80 s (bands at 320 k-points) on 16 vCPUs (AMD EPYC), summing to 1.9 min.", "BoltzTraP2, band interpolation and Boltzmann transport, 2 runs (17 atoms, 12 bands): 4 s (35 irreducible k-points) and 5 s (80 irreducible k-points) on 4 vCPUs (Intel Xeon).", "Together these used 32 vCPU-minutes."]}}